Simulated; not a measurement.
{"material": "C2/c GdNbO₄(010) on R-3 MgTiO₃(01-12)", "family": "junctions of semiconductors and insulators", "design": {"substrate": "MgTiO3", "film": "GdNbO4", "fit": 1}, "method": "One abrupt interface between two stoichiometric slabs in vacuum, at 0 K, with the film strained to the substrate. Indices are on the axes of each space group's standard setting. Each crystal was relaxed beforehand in r²SCAN+rVV10 in VASP. The learned potential PET-MAD ranked its faces and endings, and with D3 chose the arrangement, and but for magnetic metals and some other magnets set the film's thinning and inner displacements and each slab's far face, which DFT holds as they are. r²SCAN+rVV10 in our DFT code (PAW, 480 eV, dipole correction) relaxed up to 6 Å on each side of the interface, and the same atoms of each slab alone, for up to three pairs of endings. The values are those of the pair with the highest work of separation less the cost of its two cuts, which is the potential's less what the bare slabs gain in DFT. Band edges are those of the unstrained bulk crystals in HSE06, plus any spin–orbit shift from r²SCAN in VASP, lined up by the atoms' potentials in each slab's middle, and followed to the interface along any field there.", "check_against_measurements": {"summary": "The valence offsets were compared with published measurements on 103 pairs, whatever face was measured, and the conduction offsets on 40, many of them derived from measured gaps. They were 0.91 and 0.93 eV off (root mean square). Half of the valence offsets were within 0.38 eV, but 19 missed by over 1 eV, and the worst by 3.9 eV. Sorted afterwards, those with a face that is said to be made neutral by a partly filled plane, or with a warning of a field, did no better than predicting no change, and those with a gap of over 6 eV were about 1.2 eV off. The work and the dipole are unchecked. About a fifth of the library was added after this comparison: most of its magnets, ordered alloys and semimetals, every crystal of over 24 atoms, and those with Pr, Nd or a noble gas.", "properties": {"valence offset": {"bar": "missed, with a mean error in a change of 0.92 eV, against a bar of 0.35 and 1.76 for predicting no change", "least_change_taken_as_resolved": "0.95 eV"}, "conduction offset": {"bar": "missed, with a mean error in a change of 0.70 eV, against a bar of 0.35 and 1.42 for predicting no change", "least_change_taken_as_resolved": "0.95 eV"}}}, "known_limit": "Where our DFT code holds a lanthanide's 4f shell in the core, it uses pslibrary's PAW files with an added f projector. That projector was set by agreement with VASP, so a repeat in VASP isn't wholly independent. Our DFT code often warns that a k-mesh, which is shifted off Γ, lacks the crystal's symmetry. For 107 bulk crystals with that warning, the HSE06 gaps were within 0.1 eV of VASP's. Its effect on the slabs is untested.", "warnings": ["The 4f electrons of Gd are held in the core, as for a trivalent atom, by pslibrary's PAW files with an added f projector that was set by agreement with VASP.", "Nothing tests how far the two crystals would react in time, or whether this interface could be grown. Other faces, endings or oxygen contents can give very different values."], "substrate": {"formula": "MgTiO3", "space_group": "R-3", "lattice_lengths_A": [5.045, 5.045, 13.805], "face": "(01-12)", "cells_in_the_ending": 1, "outer_planes_before_relaxing": "O₂, MgTi at 0.4 Å, O₂ at 1.2 Å, MgTiO at 2.1 Å", "on_the_relaxed_bare_face": "each element's outermost atom lies at a depth of 0.0 Å for O, 0.4 Å for Mg and 0.5 Å for Ti", "hse06_gap_eV": 5.27, "r2scan_rvv10_gap_without_spin_orbit_coupling_eV": 4.02, "spin_orbit_coupling_included": false, "bare_ionisation_energy_eV": 7.64, "bare_electron_affinity_eV": 2.37}, "film": {"formula": "GdNbO4", "space_group": "C2/c", "lattice_lengths_A": [7.089, 11.015, 5.095], "face": "(010)", "cells_in_the_ending": 1, "outer_planes_before_relaxing": "O₂, GdNb at 1.0 Å, O₂ at 2.0 Å, O₂ at 2.7 Å", "on_the_relaxed_bare_face": "each element's outermost atom lies at a depth of 0.0 Å for O, 0.9 Å for Gd and 1.0 Å for Nb", "note": "The lattice lengths are the unstrained crystal's, and the bare levels the strained film's.", "hse06_gap_eV": 5.19, "r2scan_rvv10_gap_without_spin_orbit_coupling_eV": 4.12, "spin_orbit_coupling_included": true, "bare_ionisation_energy_eV": 8.19, "bare_electron_affinity_eV": 3.01}, "fit": "1 cell of GdNbO₄(010) on 1 of MgTiO₃(01-12), with [001] along [2-1-10], in 27.5 Å² and 98 atoms; the film is strained by +5.0% and −3.3% in the plane and +0.2% along its normal", "values": {"valence_offset_eV": -0.69, "conduction_offset_eV": -0.77, "work_of_separation_J_per_m2": 1.99, "shortest_distance_across_A": 2.02, "interface_dipole_eV": -0.13, "alignment": "staggered (type II), with the lower conduction edge in GdNbO₄ and the higher valence edge in MgTiO₃"}, "standard_errors": {}, "definitions": {"valence_offset_eV": "The film's valence edge less the substrate's.", "conduction_offset_eV": "The film's conduction edge less the substrate's.", "work_of_separation_J_per_m2": "The energy to part the interface into two relaxed slabs, with the film still strained.", "shortest_distance_across_A": "The shortest distance between an atom of the substrate and one of the film.", "interface_dipole_eV": "How far joining raises the film's levels against the substrate's, from where a common vacuum level puts them."}, "search": ["the learned potential PET-MAD, with D3's dispersion, relaxed 32 placings, and has a work of separation of 2.09 J/m² for this one", "MgTiO₃ ends, before relaxing and in one cell of its face, in O₂, MgTi at 0.4 Å, O₂ at 1.2 Å, MgTiO at 2.1 Å", "GdNbO₄ ends, before relaxing and in one cell of its face, in O₂, GdNb at 1.0 Å, O₂ at 2.0 Å, O₂ at 2.7 Å", "the potential has no spin, and was given Y in place of Gd"], "other_endings": [], "bonding": "shortest distance across 2.02 Å (O–Mg, the film's atom first); contacts within 1.17 times their covalent radii and 0.7 Å of both atoms' shortest: O–Mg 3.6 per nm² at 2.02 Å, O–Ti 3.6 per nm² at 2.04 Å, Gd–O 3.6 per nm² at 2.22 Å", "structure": {"cell_A": [[5.045, 0.0, 0.0], [0.0, 5.446, 0.0], [0.0, 0.0, 53.76]], "symbols": "O O Ti Mg O O Mg Ti O O O O Ti Mg O O Mg Ti O O O O Ti Mg O O Mg Ti O O O O Ti Mg O O Mg Ti O O O O Ti Mg O O Mg Ti O O O O Gd Nb O O O O Nb Gd O O O O Gd Nb O O O O Nb Gd O O O O Gd Nb O O O O Nb Gd O O O O Gd Nb O O O O Nb Gd O O", "substrate_atoms": 50, "positions_from_the_learned_potential_A": [[4.34, 3.89, 7.1], [3.44, 1.09, 7.23], [4.86, 0.08, 7.63], [2.65, 2.95, 7.53], [1.06, 1.64, 8.1], [1.58, 4.52, 8.25], [0.07, 3.15, 8.99], [2.42, 0.56, 8.98], [4.2, 5.25, 9.35], [3.24, 2.48, 9.47], [1.81, 0.66, 10.74], [0.85, 3.35, 10.87], [2.54, 2.6, 11.17], [5.04, 5.29, 11.19], [3.51, 4.0, 11.91], [4.06, 1.43, 12.0], [2.52, 0.13, 12.72], [5.04, 2.84, 12.73], [1.68, 2.08, 13.02], [0.7, 4.78, 13.13], [4.35, 2.99, 14.46], [3.36, 0.24, 14.57], [0.0, 4.92, 14.86], [2.52, 2.19, 14.87], [0.98, 0.89, 15.59], [1.54, 3.77, 15.69], [0.0, 2.47, 16.41], [2.52, 5.18, 16.42], [4.2, 4.41, 16.71], [3.22, 1.67, 16.82], [1.83, 5.33, 18.15], [0.84, 2.58, 18.26], [2.52, 1.81, 18.55], [5.04, 4.52, 18.56], [3.5, 3.22, 19.27], [4.06, 0.66, 19.36], [2.52, 4.81, 20.1], [5.04, 2.06, 20.12], [1.67, 1.3, 20.39], [0.69, 3.99, 20.51], [4.33, 2.18, 21.81], [3.36, 4.9, 21.94], [0.05, 4.14, 22.26], [2.5, 1.42, 22.27], [0.98, 0.11, 23.0], [1.51, 2.99, 23.07], [4.99, 1.71, 23.76], [2.62, 4.43, 23.73], [4.18, 3.59, 23.98], [3.26, 0.73, 24.31], [2.23, 1.51, 46.66], [5.04, 4.8, 46.66], [3.64, 3.15, 45.69], [1.11, 0.43, 45.68], [0.05, 1.78, 44.8], [2.18, 4.52, 44.8], [4.65, 4.53, 43.99], [2.62, 1.78, 43.99], [3.64, 0.43, 43.12], [1.12, 3.16, 42.99], [2.36, 4.99, 42.09], [4.92, 1.32, 42.09], [4.89, 4.05, 41.23], [2.39, 2.26, 41.23], [1.12, 0.43, 40.32], [3.64, 3.15, 40.18], [2.68, 4.52, 39.28], [4.6, 1.79, 39.28], [2.08, 1.79, 38.53], [0.15, 4.52, 38.53], [1.12, 3.16, 37.63], [3.64, 0.43, 37.5], [4.91, 2.26, 36.58], [2.37, 4.05, 36.58], [2.37, 1.32, 35.71], [4.91, 4.98, 35.71], [3.64, 3.15, 34.8], [1.12, 0.43, 34.66], [0.15, 1.79, 33.76], [2.08, 4.51, 33.77], [4.6, 4.52, 33.01], [2.68, 1.79, 33.01], [3.64, 0.43, 32.11], [1.12, 3.15, 31.98], [2.39, 4.98, 31.06], [4.89, 1.32, 31.06], [4.89, 4.05, 30.18], [2.4, 2.26, 30.23], [1.13, 0.43, 29.35], [3.63, 3.14, 29.14], [2.49, 4.42, 28.28], [4.79, 1.86, 28.29], [2.32, 1.82, 27.62], [4.96, 4.39, 27.48], [1.1, 3.05, 26.8], [3.6, 0.41, 26.47], [0.31, 1.79, 25.74], [2.09, 4.15, 25.66]], "relaxed_positions_A": [[4.34, 3.89, 7.1], [3.44, 1.09, 7.23], [4.86, 0.08, 7.63], [2.65, 2.95, 7.53], [1.06, 1.64, 8.1], [1.58, 4.52, 8.25], [0.07, 3.15, 8.99], [2.42, 0.56, 8.98], [4.2, 5.25, 9.35], [3.24, 2.48, 9.47], [1.81, 0.66, 10.74], [0.85, 3.35, 10.87], [2.54, 2.6, 11.17], [5.04, 5.29, 11.19], [3.51, 4.0, 11.91], [4.06, 1.43, 12.0], [2.52, 0.13, 12.72], [5.04, 2.84, 12.73], [1.68, 2.08, 13.02], [0.7, 4.78, 13.13], [4.35, 2.99, 14.46], [3.36, 0.24, 14.57], [0.0, 4.92, 14.86], [2.52, 2.19, 14.87], [0.98, 0.89, 15.59], [1.54, 3.77, 15.69], [0.0, 2.47, 16.41], [2.52, 5.18, 16.42], [4.2, 4.41, 16.71], [3.22, 1.67, 16.82], [1.83, 5.33, 18.15], [0.84, 2.58, 18.26], [2.52, 1.81, 18.55], [5.04, 4.52, 18.56], [3.5, 3.22, 19.28], [4.06, 0.66, 19.38], [2.53, 4.8, 20.1], [5.04, 2.06, 20.11], [1.67, 1.3, 20.4], [0.7, 4.0, 20.52], [4.33, 2.19, 21.82], [3.36, 4.9, 21.95], [0.06, 4.15, 22.26], [2.5, 1.43, 22.27], [0.98, 0.13, 23.01], [1.53, 3.0, 23.08], [5.0, 1.73, 23.77], [2.63, 4.44, 23.72], [4.2, 3.62, 24.01], [3.25, 0.76, 24.31], [2.21, 1.49, 46.73], [5.03, 4.77, 46.73], [3.62, 3.13, 45.77], [1.1, 0.41, 45.75], [0.04, 1.76, 44.87], [2.16, 4.5, 44.87], [4.63, 4.51, 44.06], [2.61, 1.76, 44.06], [3.63, 0.41, 43.19], [1.1, 3.13, 43.06], [2.35, 4.96, 42.16], [4.9, 1.3, 42.16], [4.88, 4.02, 41.3], [2.37, 2.24, 41.3], [1.11, 0.41, 40.39], [3.63, 3.13, 40.25], [2.66, 4.49, 39.35], [4.59, 1.77, 39.36], [2.07, 1.77, 38.6], [0.14, 4.49, 38.6], [1.11, 3.13, 37.7], [3.63, 0.41, 37.57], [4.9, 2.24, 36.65], [2.36, 4.02, 36.65], [2.36, 1.3, 35.78], [4.9, 4.96, 35.78], [3.63, 3.13, 34.87], [1.1, 0.41, 34.73], [0.14, 1.77, 33.83], [2.07, 4.49, 33.84], [4.59, 4.49, 33.08], [2.66, 1.77, 33.08], [3.63, 0.41, 32.18], [1.11, 3.13, 32.05], [2.37, 4.96, 31.13], [4.88, 1.3, 31.13], [4.86, 4.04, 30.25], [2.4, 2.22, 30.29], [1.11, 0.4, 29.37], [3.62, 3.12, 29.2], [2.51, 4.39, 28.31], [4.77, 1.87, 28.32], [2.3, 1.81, 27.67], [5.0, 4.42, 27.54], [1.11, 3.06, 26.83], [3.6, 0.41, 26.47], [0.31, 1.81, 25.75], [2.09, 4.14, 25.67]], "largest_force_eV_per_A": 0.022}, "run_times": ["structure search with the learned potential PET-MAD and D3 (98 atoms): 212 s on 16 vCPUs (AMD EPYC).", "r²SCAN+rVV10 potentials and edges of a bulk crystal in our DFT code (10 atoms): 5 s on 16 vCPUs (AMD EPYC).", "HSE06 band edges of a bulk crystal in our DFT code (10 atoms): 7 s on 16 vCPUs (AMD EPYC).", "r²SCAN+rVV10 potentials and edges of a bulk crystal in our DFT code (12 atoms): 18 s on 16 vCPUs (AMD EPYC).", "HSE06 band edges of a bulk crystal in our DFT code (12 atoms): 48 s on 16 vCPUs (AMD EPYC).", "r²SCAN+rVV10 relaxation of a slab in our DFT code, 2 runs (48 to 98 atoms): 101 to 904 s each on 16 vCPUs (AMD EPYC, Intel Xeon).", "r²SCAN+rVV10 single point of a slab in our DFT code, 2 runs (48 to 98 atoms): 67 to 309 s each on 16 vCPUs (Intel Xeon).", "r²SCAN+rVV10 relaxation of a slab in our DFT code (50 atoms): 51 s on 16 vCPUs (Intel Xeon).", "r²SCAN+rVV10 single point of a slab in our DFT code (50 atoms): 45 s on 16 vCPUs (Intel Xeon)."]}